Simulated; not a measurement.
{"series": "Substitutional Al at the prismatic ⟨a⟩ edge dislocation in hcp elements", "what_changes": "the host", "about": "These values are gathered from the members' own records, and the series may have further members that aren't given here. A pair of members is compared in the methods that have both. The methods disagree on it if two put it in opposite orders, each by more than any stated margin, and it's otherwise too close to tell if one is within that margin. Signs are counted likewise. A percentage is null where the mean size is within the margin. Agreement between methods doesn't show that they're right.", "quantities": [{"quantity": "the binding energy at the best place found, in eV (positive for attraction)", "methods_and_checks": ["Plane-wave PAW DFT, on periodic arrays of dislocations 1 to 4 nm apart. PBEsol relaxed the structures, or RPBE those of Fe, Co and Ni, and the other methods are single points. This kind of calculation narrowly missed its check against measurements. r²SCAN gave 9 of 13 bindings within a factor of 1.5 (median error 18%), while H in Al, N in Fe, O in Ta and Ag in Al were 36 to 70% too weak. Differences between like cases had 13 of 16 signs right, but a median error of 53%, where 50% was allowed. That covers only the hosts Al, Fe, Ni, Cu, Ag, Ta and W."], "members": [{"member": "Ti", "PBEsol": 0.06, "RPBE": 0.14}, {"member": "Zr", "RPBE": 0.4}, {"member": "Ru"}]}]}